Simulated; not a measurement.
{"material": "Pm-3m LuMg(110) on Pnma MoO₃(100)", "family": "metals on semiconductors and insulators", "design": {"substrate": "MoO3", "film": "LuMg", "fit": 1}, "method": "One abrupt interface between two stoichiometric slabs in vacuum, at 0 K, with the film strained to the substrate. The bulk runs that line the slabs up are on that build too, but HSE06's edges are from an earlier one, and keep the places that they have there against the middle of r²SCAN+rVV10's gap. Indices are on the axes of each space group's standard setting. Each crystal was relaxed beforehand in r²SCAN+rVV10 in VASP. The learned potential PET-MAD ranked its faces and endings, and with D3 chose the arrangement, and but for magnetic metals and some other magnets set the film's thinning and inner displacements and each slab's far face, which DFT holds as they are. On earlier builds of our DFT code (PAW, 480 eV, dipole correction), r²SCAN+rVV10 first relaxed up to 6 Å on each side of the interface, and the same atoms of each slab alone, for up to three pairs of endings. The values are those of the pair with the highest work of separation less the cost of its two cuts, which is the potential's less what the bare slabs gain in DFT. Band edges are those of the unstrained bulk crystals in HSE06, plus any spin–orbit shift, lined up by the atoms' potentials in each slab's middle, and followed to the interface along any field there. The spin–orbit shifts of MoO₃ are from r²SCAN in VASP.", "check_against_measurements": {"summary": "The barriers were compared with published measurements on 249 pairs, whatever face was measured and with a pair's two barriers related by its measured gap, and were 0.45 eV off for electrons and 0.53 for holes (root mean square), with the largest misses on wide gaps. Their differences between two substrates under one metal beat predicting none, though for electrons only narrowly without the gaps of over 5 eV, but those between two metals on one substrate didn't: they were 0.44 eV off against 0.38, though 70% of those measured at 0.2 eV or more had the right sign. The works were compared with those of 62 pairs, mostly from liquid drops on ceramics or glass and then raised by 28% (the median by which the solid metals' calculated surface energies exceed their liquids' measured surface tensions), and were 0.76 J/m² too high on average, most of all on nitrides, SiC and diamond, and their differences were worse than predicting none (1.04 against 0.54 J/m²). The dipole is unchecked. Where two metals' barriers were calculated to differ by 0.65 eV or more, the measured difference was typically a third of that, so a ranking of metals is the calculation's, and may not hold in real contacts. The 25 electron barriers that were calculated at 0.6 eV or less, with 1.5 eV or more for holes, were 0.5 eV too low on average. About a fifth of the library was added after this comparison: most of its magnets, ordered alloys and semimetals, every crystal of over 24 atoms, and those with Pr, Nd or a noble gas. Eleven electron barriers with those metals, seven of them Cr's, were then 0.77 eV off, or 0.43 without Cr on BN, which was 2.2 eV too low. Three more were stopped unfinished.", "properties": {"electron barrier": {"bar": "missed, with an error in a change of substrate of 0.63 eV, against a bar of 0.40 and 1.31 for predicting no change", "least_change_taken_as_resolved": "0.65 eV"}, "hole barrier": {"bar": "missed, with an error in a change of substrate of 0.80 eV, against a bar of 0.40 and 1.71 for predicting no change", "least_change_taken_as_resolved": "0.8 eV"}}, "failed": {"a barrier's change between two metals on one substrate": "an error of 0.44 eV, against a bar of 0.40 and 0.38 for predicting no change", "work of separation": "an error in a change of 1.04 J/m², against a bar of 0.45 and 0.54 for predicting no change"}}, "known_limit": "Against measurements of liquid metals on crystals with a gap, this method's works of separation did worse than predicting no change. They are those of ideal, clean faces, and can be many times the measured ones, above all on diamond, SiC and nitrides.", "warnings": ["Nothing tests how far the two crystals would react in time, or whether this interface could be grown. Other faces, endings or oxygen contents can give very different values."], "caution": "Some of these results are doubtful; see the notes after them.", "substrate": {"formula": "MoO3", "space_group": "Pnma", "lattice_lengths_A": [13.616, 3.687, 3.901], "face": "(100)", "cells_in_the_ending": 1, "outer_planes_before_relaxing": "O, MoO at 1.8 Å, O at 2.2 Å", "on_the_relaxed_bare_face": "each element's outermost atom lies at a depth of 0.0 Å for O and 1.7 Å for Mo", "hse06_gap_eV": 3.2, "r2scan_rvv10_gap_without_spin_orbit_coupling_eV": 2.24, "spin_orbit_coupling_included": true, "bare_ionisation_energy_eV": 9.49, "bare_electron_affinity_eV": 6.29}, "film": {"formula": "LuMg", "space_group": "Pm-3m", "lattice_lengths_A": [3.71, 3.71, 3.71], "face": "(110)", "cells_in_the_ending": 1, "outer_planes_before_relaxing": "LuMg, LuMg at 2.6 Å", "on_the_relaxed_bare_face": "each element's outermost atom lies at a depth of 0.0 Å for Mg and 0.3 Å for Lu", "note": "The lattice lengths are the unstrained crystal's, and the bare levels the strained film's.", "bare_work_function_eV": 3.94}, "fit": "3 cells of LuMg(110) on 4 of MoO₃(100), with [001] along [010], in 57.5 Å² and 126 atoms; the film is strained by −0.6% and −0.8% in the plane and +0.4% along its normal", "values": {"electron_barrier_eV": 0.13, "hole_barrier_eV": 3.07, "work_of_separation_J_per_m2": 4.51, "shortest_distance_across_A": 1.89, "interface_dipole_eV": -2.48}, "standard_errors": {"electron_barrier_eV": 0.2, "hole_barrier_eV": 0.2, "interface_dipole_eV": 0.2}, "definitions": {"electron_barrier_eV": "The substrate's conduction edge less the Fermi level.", "hole_barrier_eV": "The Fermi level less the substrate's valence edge.", "work_of_separation_J_per_m2": "The energy to part the interface into two relaxed slabs, with the film still strained.", "shortest_distance_across_A": "The shortest distance between an atom of the substrate and one of the film.", "interface_dipole_eV": "How far joining raises the film's levels against the substrate's, from where a common vacuum level puts them.", "standard_errors": "Rough allowances for tied endings, a field in a slab, charge in r²SCAN's bands or a semimetal's gap on the k-mesh. They aren't statistical, and leave out the method's own error."}, "search": ["the learned potential PET-MAD, with D3's dispersion, relaxed 32 placings, and has a work of separation of 4.55 J/m² for this one", "MoO₃ ends, before relaxing and in one cell of its face, in O, MoO at 1.8 Å, O at 2.2 Å", "LuMg ends, before relaxing and in one cell of its face, in LuMg, LuMg at 2.6 Å"], "other_endings": [], "bonding": "shortest distance across 1.89 Å (Mg–O, the film's atom first); contacts within 1.17 times their covalent radii and 0.7 Å of both atoms' shortest: Mg–O 7.0 per nm² at 1.89–2.14 Å, Lu–O 26.1 per nm² at 2.09–2.46 Å", "structure": {"cell_A": [[3.687, 0.0, 0.0], [0.0, 15.606, 0.0], [0.0, 0.0, 44.8]], "symbols": "O Mo O O O O Mo O O Mo O O O O Mo O O Mo O O O O Mo O O Mo O O O O Mo O O Mo O O O O Mo O O Mo O O O O Mo O O Mo O O O O Mo O O Mo O O O O Mo O O Mo O O O O Mo O O Mo O O O O Mo O O Mo O O O O Mo O O Mo O O O O Mo O Lu Mg Lu Mg Lu Mg Lu Mg Lu Mg Lu Mg Lu Mg Lu Mg Lu Mg Lu Mg Lu Mg Lu Mg Lu Mg Lu Mg Lu Mg", "substrate_atoms": 96, "positions_from_the_learned_potential_A": [[0.92, 0.11, 6.52], [0.92, 0.28, 8.18], [0.92, 2.02, 8.39], [2.76, 15.59, 8.72], [0.92, 3.9, 10.55], [2.76, 1.88, 10.85], [2.76, 3.61, 11.08], [2.77, 3.77, 12.75], [0.92, 1.82, 13.34], [0.92, 1.65, 15.01], [0.92, 3.82, 15.23], [2.77, 1.95, 15.54], [0.92, 1.95, 17.36], [2.77, 0.08, 17.67], [2.77, 2.25, 17.89], [2.77, 2.08, 19.55], [0.92, 0.13, 20.15], [0.93, 0.23, 21.79], [0.93, 2.06, 22.06], [2.77, 0.14, 22.43], [0.93, 3.95, 24.7], [2.77, 2.02, 24.68], [2.77, 3.95, 24.66], [2.78, 4.18, 26.78], [0.92, 4.01, 6.52], [0.92, 4.18, 8.18], [0.92, 5.92, 8.39], [2.76, 3.89, 8.72], [0.92, 7.8, 10.55], [2.76, 5.78, 10.85], [2.76, 7.51, 11.08], [2.77, 7.67, 12.75], [0.92, 5.72, 13.34], [0.92, 5.55, 15.01], [0.92, 7.72, 15.23], [2.77, 5.85, 15.54], [0.92, 5.85, 17.36], [2.77, 3.98, 17.67], [2.77, 6.15, 17.89], [2.77, 5.99, 19.55], [0.92, 4.04, 20.15], [0.93, 4.11, 21.81], [0.93, 5.93, 22.08], [2.77, 3.96, 22.56], [0.93, 8.3, 24.68], [2.78, 5.88, 24.58], [2.78, 7.64, 24.6], [2.78, 7.7, 26.68], [0.92, 7.92, 6.52], [0.92, 8.09, 8.18], [0.92, 9.82, 8.39], [2.76, 7.79, 8.72], [0.92, 11.71, 10.55], [2.76, 9.68, 10.85], [2.76, 11.41, 11.08], [2.77, 11.57, 12.75], [0.92, 9.62, 13.34], [0.92, 9.45, 15.01], [0.92, 11.62, 15.23], [2.77, 9.75, 15.54], [0.92, 9.75, 17.36], [2.77, 7.89, 17.67], [2.77, 10.05, 17.89], [2.77, 9.89, 19.55], [0.92, 7.94, 20.15], [0.93, 8.03, 21.79], [0.93, 9.86, 22.06], [2.77, 7.9, 22.54], [0.94, 11.82, 24.74], [2.78, 10.22, 26.07], [2.78, 11.85, 24.76], [2.77, 12.77, 26.63], [0.92, 11.82, 6.52], [0.92, 11.99, 8.18], [0.92, 13.72, 8.39], [2.76, 11.69, 8.72], [0.92, 0.0, 10.55], [2.76, 13.58, 10.85], [2.76, 15.31, 11.08], [2.77, 15.47, 12.75], [0.92, 13.52, 13.34], [0.92, 13.36, 15.01], [0.92, 15.52, 15.23], [2.77, 13.65, 15.54], [0.92, 13.66, 17.36], [2.77, 11.79, 17.67], [2.77, 13.95, 17.89], [2.77, 13.79, 19.55], [0.92, 11.84, 20.15], [0.93, 11.91, 21.81], [0.93, 13.74, 22.08], [2.77, 11.73, 22.62], [0.93, 0.08, 24.46], [2.78, 13.79, 24.41], [2.78, 0.22, 24.49], [2.77, 15.37, 26.44], [0.94, 8.63, 38.05], [2.78, 6.03, 38.28], [0.93, 6.03, 35.66], [2.78, 8.63, 35.53], [0.94, 8.63, 33.0], [2.78, 6.03, 33.0], [0.93, 6.01, 30.4], [2.78, 8.62, 30.12], [0.94, 8.99, 26.76], [2.78, 6.08, 27.75], [0.94, 3.43, 38.05], [2.78, 0.82, 38.28], [0.93, 0.83, 35.66], [2.78, 3.43, 35.53], [0.94, 3.43, 33.0], [2.78, 0.83, 33.0], [0.93, 0.9, 30.53], [2.78, 3.45, 30.39], [0.93, 3.53, 27.6], [2.77, 0.68, 28.09], [0.94, 13.83, 38.05], [2.78, 11.23, 38.28], [0.93, 11.23, 35.66], [2.78, 13.83, 35.53], [0.94, 13.83, 33.0], [2.78, 11.23, 33.0], [0.94, 11.17, 30.49], [2.78, 13.85, 30.2], [0.93, 13.95, 26.04], [2.78, 11.36, 27.91]], "relaxed_positions_A": [[0.92, 0.11, 6.52], [0.92, 0.28, 8.18], [0.92, 2.02, 8.39], [2.76, 15.59, 8.72], [0.92, 3.9, 10.55], [2.76, 1.88, 10.85], [2.76, 3.61, 11.08], [2.77, 3.77, 12.75], [0.92, 1.82, 13.34], [0.92, 1.65, 15.01], [0.92, 3.82, 15.23], [2.77, 1.95, 15.54], [0.92, 1.95, 17.36], [2.77, 0.08, 17.67], [2.77, 2.25, 17.89], [2.77, 2.08, 19.55], [0.92, 0.13, 20.15], [0.92, 0.09, 21.8], [0.92, 2.14, 22.08], [2.76, 0.25, 22.49], [0.92, 4.12, 24.72], [2.76, 2.14, 24.79], [2.76, 4.06, 24.69], [2.76, 4.34, 26.83], [0.92, 4.01, 6.52], [0.92, 4.18, 8.18], [0.92, 5.92, 8.39], [2.76, 3.89, 8.72], [0.92, 7.8, 10.55], [2.76, 5.78, 10.85], [2.76, 7.51, 11.08], [2.77, 7.67, 12.75], [0.92, 5.72, 13.34], [0.92, 5.55, 15.01], [0.92, 7.72, 15.23], [2.77, 5.85, 15.54], [0.92, 5.85, 17.36], [2.77, 3.98, 17.67], [2.77, 6.15, 17.89], [2.77, 5.99, 19.55], [0.92, 4.04, 20.15], [0.92, 4.02, 21.81], [0.92, 5.99, 22.1], [2.76, 4.03, 22.59], [0.92, 8.3, 24.54], [2.76, 6.04, 24.61], [2.76, 7.79, 24.58], [2.76, 7.9, 26.7], [0.92, 7.92, 6.52], [0.92, 8.09, 8.18], [0.92, 9.82, 8.39], [2.76, 7.79, 8.72], [0.92, 11.71, 10.55], [2.76, 9.68, 10.85], [2.76, 11.41, 11.08], [2.77, 11.57, 12.75], [0.92, 9.62, 13.34], [0.92, 9.45, 15.01], [0.92, 11.62, 15.23], [2.77, 9.75, 15.54], [0.92, 9.75, 17.36], [2.77, 7.89, 17.67], [2.77, 10.05, 17.89], [2.77, 9.89, 19.55], [0.92, 7.94, 20.15], [0.92, 7.94, 21.8], [0.92, 9.86, 22.07], [2.76, 7.93, 22.53], [0.92, 11.94, 24.63], [2.76, 10.18, 25.59], [2.76, 11.96, 24.64], [2.76, 12.73, 26.59], [0.92, 11.82, 6.52], [0.92, 11.99, 8.18], [0.92, 13.72, 8.39], [2.76, 11.69, 8.72], [0.92, 0.0, 10.55], [2.76, 13.58, 10.85], [2.76, 15.31, 11.08], [2.77, 15.47, 12.75], [0.92, 13.52, 13.34], [0.92, 13.36, 15.01], [0.92, 15.52, 15.23], [2.77, 13.65, 15.54], [0.92, 13.66, 17.36], [2.77, 11.79, 17.67], [2.77, 13.95, 17.89], [2.77, 13.79, 19.55], [0.92, 11.84, 20.15], [0.92, 11.81, 21.8], [0.92, 13.81, 22.06], [2.76, 11.76, 22.6], [0.92, 0.14, 24.49], [2.76, 13.86, 24.4], [2.76, 0.32, 24.53], [2.76, 15.34, 26.48], [0.92, 8.77, 38.12], [2.77, 6.17, 38.35], [0.92, 6.17, 35.73], [2.77, 8.77, 35.6], [0.92, 8.77, 33.06], [2.76, 6.17, 33.06], [0.92, 6.15, 30.51], [2.76, 8.77, 30.08], [0.92, 9.2, 26.55], [2.76, 6.26, 27.76], [0.92, 3.57, 38.12], [2.77, 0.97, 38.35], [0.92, 0.97, 35.73], [2.77, 3.57, 35.6], [0.92, 3.57, 33.06], [2.76, 0.97, 33.06], [0.92, 1.06, 30.56], [2.76, 3.6, 30.41], [0.92, 3.69, 27.58], [2.76, 0.78, 28.04], [0.92, 13.97, 38.12], [2.77, 11.37, 38.35], [0.92, 11.37, 35.73], [2.77, 13.97, 35.6], [0.92, 13.97, 33.06], [2.76, 11.37, 33.06], [0.92, 11.33, 30.6], [2.76, 14.0, 30.26], [0.92, 13.97, 26.03], [2.76, 11.59, 28.09]], "largest_force_eV_per_A": 0.069}, "notes_on_the_results": {"warnings": ["The Fermi level has reached r²SCAN's own conduction band, whose carriers hold it back, so the barriers are less sure. The edges are read just behind the relaxed atoms.", "The joined cell has rearranged, moving an atom of O in MoO₃ by 1.2 Å and an atom of Lu in LuMg by 1.8 Å, and another search could end elsewhere.", "The 4f electrons of Lu are held in the core, as for a trivalent atom. The earlier builds, which ran the first relaxations and any first HSE06 run, had pslibrary's PAW files with an added f projector that was set by agreement with VASP."]}, "run_times": ["structure search with the learned potential PET-MAD and D3 (126 atoms): 535 s on 16 vCPUs (AMD EPYC).", "r²SCAN+rVV10 potentials and edges of a bulk crystal in our DFT code (16 atoms): 6 s on 16 vCPUs (AMD EPYC).", "HSE06 band edges of a bulk crystal in our DFT code (16 atoms): 13 s on 16 vCPUs (Intel Xeon).", "r²SCAN+rVV10 relaxation of a slab in our DFT code, 3 runs (30 to 126 atoms): 67 to 3,881 s each on 16 vCPUs (AMD EPYC, Intel Xeon).", "r²SCAN+rVV10 single point of a slab in our DFT code, 2 runs (30 to 126 atoms): 58 to 1,141 s each on 16 vCPUs (AMD EPYC).", "r²SCAN+rVV10 relaxation of a slab in our DFT code (96 atoms): 182 s on 16 vCPUs (AMD EPYC).", "r²SCAN+rVV10 single point of a slab in our DFT code (96 atoms): 121 s on 16 vCPUs (AMD EPYC).", "r²SCAN+rVV10 single point of a slab in our DFT code, 2 runs (96 to 126 atoms): 49 to 234 s each on 16 vCPUs (AMD EPYC, Intel Xeon).", "r²SCAN+rVV10 single point of a slab in our DFT code (30 atoms): 48 s on 8 vCPUs (AMD EPYC).", "potentials and band edges of a bulk crystal in our DFT code, in r²SCAN+rVV10 (16 atoms): 8 s on 16 vCPUs (AMD EPYC).", "HSE06 band edges of MoO₃, at listed points and over the zone, in our DFT code (16 atoms): 18 s on 16 vCPUs (Intel Xeon)."]}